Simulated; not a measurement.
{"title": "Ordered monolayers of R–SH (R = undecyl) on bare monoclinic ZrO₂(-111)", "method": "Plane-wave PAW DFT in VASP 6.6.1, at 0 K with no vibrations. rev-vdW-DF2 relaxed the structures, and r²SCAN+rVV10, optB88-vdW and BEEF-vdW are single points on those. The three vdW-DFs use VASP's recommended PAW datasets at 500 eV, and r²SCAN+rVV10 harder ones at 600 eV. The single points have real-space projectors, a dipole correction and on a metal a finer mesh of k-points than the relaxations. Smearing is Gaussian, of 0.15 eV on a metal and otherwise 0.03, and energies are extrapolated to none. At each density, rigid molecules with extended chains were packed from random starts, the learned potential PET-MAD-S with D3 relaxed and varied the best of those, and DFT relaxed the lowest few. The free molecule is the lowest of up to four conformers, with its chain extended. A second search on the potential began from the lowest arrangements of the heads and their protons that it had found with ethyl tails.", "known_errors": "This kind of calculation missed our marks against measured monolayers, each of which was compared at its measured density, or else at the one with the lowest energy per molecule. For 33 layers the change of work function was off by 0.5 to 0.6 eV (69 to 87%, by the functional), mostly too negative, which is about as poor as guessing one value. Only 8 of those were measured from a clean face, and there rev-vdW-DF2 was off by 0.4 eV (56%). The tilts of 22 were off by 23° (109%), mostly too large. The thicknesses of 13 were off by 18%, and the densities of 18 by 19%, both mostly too small. The energies are unchecked. A second, harder search of 55 random layers found a packing over 0.1 eV lower for 3 of them, by up to 0.3 eV (16%). It moved their changes of work function, which depend strongly on the packing, by about 0.14 eV (12%) on average, and by up to 1.6 eV. Finer k-points moved 16 layers' energies by at most 0.02 eV (0.3% on average). The layer is a perfect crystal with at most three molecules in its cell, on a flat face. So small a cell can space the heads unevenly, which overstates a layer's crowding. A real layer has disordered chains, domains and pinholes, and may rebuild the face, as thiolates do on Cu, Ag and Au by binding adatoms. The search started from the stated form of the head, with acidic protons free to move, so another form may be lower. No barrier to forming the layer, or to its falling apart, was calculated. The energies leave out the entropy that a gas loses on binding, and any solvent, so they don't by themselves say which density forms. ", "face": {"name": "bare monoclinic ZrO₂(-111)", "made": "The slab was cut from the bulk crystal, with 3 trilayers, of which the lowest is held. Its back is bare and relaxed. It keeps the lattice constants of r²SCAN+rVV10, and was relaxed again in each layer's own cell."}, "molecule": {"formula": "C₁₁H₂₄S", "smiles": "SCCCCCCCCCCC", "R": "undecyl"}, "equation": "R–SH → RS* + H*", "notation": "* marks what is on the face, and a negative energy is downhill from the clean face and the gas. The H* is on one of the face's anions. A tilt is from the face's normal, and the thickness runs from the clean face's highest atom to each molecule's highest, both other than H, and is averaged over the cell's molecules. The change of work function is that of the vacuum level over the face, against that under the slab. It leaves out band bending.", "layers": [{"molecules_per_nm²": 4.51, "area_per_molecule_Å²": 22.2, "molecules_in_the_cell": 2, "k_points": "3×3", "energy_of_the_equation_per_molecule_eV": {"rev-vdW-DF2": -1.94, "r²SCAN+rVV10": -2.1, "optB88-vdW": -2.38, "BEEF-vdW": -1.23}, "energy_per_area_in_rev-vdW-DF2_eV_per_nm²": -8.8, "change_of_work_function_eV": {"rev-vdW-DF2": -0.67, "r²SCAN+rVV10": -0.61, "optB88-vdW": -0.66, "BEEF-vdW": -0.61}, "tilt_of_each_tail_degrees": [41, 42], "thickness_Å": 11.7, "gauche_bonds_within_the_cell's_tails": 0, "each_molecule's_bonds_to_the_face_Å": ["S–Zr 2.96", "S–Zr 2.60"], "packings_relaxed_with_the_potential": 464, "DFT's_other_packings_above_it_eV_per_molecule": [0.14], "notes_on_the_results": {"doubts": ["Protons moved as it relaxed. In each cell the molecules have given 1 to the face, where by the equation they give 2. The values are of the relaxed structure."]}}, {"molecules_per_nm²": 2.25, "area_per_molecule_Å²": 44.3, "molecules_in_the_cell": 1, "k_points": "3×3", "energy_of_the_equation_per_molecule_eV": {"rev-vdW-DF2": -2.29, "r²SCAN+rVV10": -2.51, "optB88-vdW": -2.68, "BEEF-vdW": -1.68}, "energy_per_area_in_rev-vdW-DF2_eV_per_nm²": -5.2, "change_of_work_function_eV": {"rev-vdW-DF2": -0.71, "r²SCAN+rVV10": -0.67, "optB88-vdW": -0.7, "BEEF-vdW": -0.63}, "tilt_of_each_tail_degrees": [67], "thickness_Å": 7.1, "gauche_bonds_within_the_cell's_tails": 0, "each_molecule's_bonds_to_the_face_Å": ["S–Zr 2.65, S–Zr 2.85"], "packings_relaxed_with_the_potential": 222, "DFT's_other_packings_above_it_eV_per_molecule": [0.1, 0.2]}], "between_the_densities": {"molecules_per_nm²_with_the_lowest_energy_per_molecule": {"rev-vdW-DF2": 2.25, "r²SCAN+rVV10": 2.25, "optB88-vdW": 2.25, "BEEF-vdW": 2.25}, "one_density_is_within_0.05_eV_of_the_lowest_in_every_method": true, "energy_of_each_added_molecule_eV": {"from 2.25 to 4.51 per nm²": {"rev-vdW-DF2": -1.6, "r²SCAN+rVV10": -1.7, "optB88-vdW": -2.1, "BEEF-vdW": -0.8}}, "note": "An added molecule's energy is a small difference between two layers, which magnifies their errors several times."}, "structure_of_one_layer": {"molecules_per_nm²": 4.51, "cell_Å": [[6.32, 3.705, 0.0], [-5.65, 3.705, 0.0], [0.0, 0.0, 42.0]], "atoms_Å": ["O -3.97 3.23 1.00 held", "O 5.03 4.15 1.45 held", "O -1.21 4.24 1.54 held", "Zr -2.44 2.35 1.90 held", "O 2.58 4.36 1.93 held", "Zr 3.83 2.60 2.15 held", "Zr 0.66 3.83 2.43 held", "O 1.80 2.03 2.14 held", "Zr 0.59 0.35 2.43 held", "O 0.23 5.85 2.95 held", "O -0.56 2.26 3.15 held", "O -3.38 3.10 3.50 held", "O 3.76 2.94 4.15", "O 1.04 3.90 4.52", "O 0.25 0.31 4.75", "Zr -0.10 5.77 5.06", "O -1.39 4.17 5.28", "Zr -0.27 2.30 5.34", "Zr -3.37 3.56 5.52", "O -2.23 1.72 5.57", "Zr 2.79 3.86 5.78", "O 1.80 1.86 6.11", "O 1.65 5.69 6.30", "O 4.58 3.00 6.65", "O -0.26 2.67 7.41", "O -3.04 3.61 7.72", "O 2.45 3.73 7.89", "Zr 1.49 1.75 8.28", "O 0.27 0.13 8.74", "Zr 2.06 5.70 8.55", "Zr 4.54 3.28 8.63", "O 0.05 5.14 8.70", "Zr -1.27 3.57 8.99", "O -2.22 1.58 9.20", "O -2.36 5.46 9.36", "O 0.47 2.67 9.95", "S -1.76 3.74 11.90", "C -2.97 5.05 12.38", "C -3.13 5.20 13.89", "C -4.01 6.41 14.28", "C -4.14 6.60 15.80", "C -4.92 7.85 16.22", "C -5.06 8.01 17.74", "C -5.80 9.28 18.16", "C -5.94 9.45 19.68", "C -6.68 10.72 20.10", "C -6.81 10.89 21.62", "C -7.55 12.16 22.03", "H -2.60 5.98 11.92", "H -3.93 4.82 11.88", "H -3.56 4.28 14.32", "H -2.13 5.32 14.35", "H -5.01 6.30 13.84", "H -3.58 7.33 13.83", "H -3.12 6.65 16.25", "H -4.61 5.70 16.24", "H -4.44 8.74 15.79", "H -5.93 7.81 15.76", "H -4.05 8.02 18.19", "H -5.57 7.13 18.16", "H -5.29 10.17 17.74", "H -6.81 9.28 17.71", "H -6.46 8.57 20.10", "H -4.93 9.45 20.14", "H -7.68 10.73 19.64", "H -6.16 11.61 19.68", "H -7.33 10.01 22.03", "H -5.80 10.88 22.07", "H -7.63 12.24 23.12", "H -7.03 13.06 21.66", "H -8.57 12.18 21.61", "S 1.92 5.32 11.12", "C 0.49 6.33 11.63", "C 0.37 6.44 13.14", "C -0.50 7.63 13.53", "C -0.61 7.81 15.04", "C -1.40 9.05 15.42", "C -1.51 9.24 16.93", "C -2.26 10.51 17.32", "C -2.40 10.68 18.82", "C -3.14 11.95 19.22", "C -3.29 12.12 20.74", "C -4.03 13.40 21.12", "H 0.62 7.33 11.19", "H -0.43 5.88 11.20", "H -0.02 5.49 13.55", "H 1.38 6.57 13.57", "H -1.51 7.53 13.09", "H -0.07 8.54 13.08", "H 0.41 7.87 15.47", "H -1.07 6.91 15.49", "H -0.92 9.94 14.96", "H -2.41 9.00 14.98", "H -0.50 9.26 17.37", "H -2.01 8.36 17.37", "H -1.75 11.39 16.89", "H -3.27 10.49 16.85", "H -2.92 9.80 19.25", "H -1.40 10.68 19.28", "H -4.15 11.95 18.76", "H -2.62 12.83 18.80", "H -3.81 11.25 21.15", "H -2.28 12.12 21.20", "H -4.12 13.52 22.21", "H -3.50 14.29 20.73", "H -5.04 13.41 20.69", "H -2.71 2.72 11.79", "H 0.98 3.34 10.49"]}, "run_times": ["rev-vdW-DF2 relaxation of a molecule in VASP, with the learned potential PET-MAD-S choosing the steps, 2 runs (36 atoms): 299 to 651 s each on 32 vCPUs (AMD EPYC).", "single points of a molecule in VASP, in rev-vdW-DF2, optB88-vdW, BEEF-vdW (36 atoms): 422 s on 32 vCPUs (AMD EPYC).", "single points of a molecule in VASP, in r²SCAN+rVV10 (36 atoms): 440 s on 32 vCPUs (AMD EPYC).", "search over packings with the learned potential PET-MAD-S and D3, 6 runs (54 to 108 atoms): 381 to 890 s each on 32 vCPUs (AMD EPYC, Intel Xeon).", "rev-vdW-DF2 relaxation in VASP, with the learned potential PET-MAD-S choosing the steps, 5 runs (72 to 108 atoms): 643 to 909 s each on 32 vCPUs (AMD EPYC, Intel Xeon).", "rev-vdW-DF2 relaxation in VASP, with the learned potential PET-MAD-S choosing the steps, 3 runs (36 atoms): 517 to 985 s each on 16 vCPUs (AMD EPYC, Intel Xeon).", "single points in VASP, in rev-vdW-DF2, optB88-vdW, BEEF-vdW, 2 runs (72 to 108 atoms): 577 to 850 s each on 32 vCPUs (AMD EPYC, Intel Xeon).", "single points in VASP, in r²SCAN+rVV10, 3 runs (36 to 108 atoms): 869 to 1,230 s each on 32 vCPUs (AMD EPYC).", "single points in VASP, in rev-vdW-DF2, with spin, 2 runs (72 to 108 atoms): 448 to 607 s each on 32 vCPUs (AMD EPYC).", "single points in VASP, in rev-vdW-DF2, optB88-vdW, BEEF-vdW (36 atoms): 1,138 s on 16 vCPUs (AMD EPYC).", "search over packings with the learned potential PET-MAD-S and D3, 6 runs (45 to 72 atoms): 152 to 373 s each on 16 vCPUs (AMD EPYC, Intel Xeon)."]}